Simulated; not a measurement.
{"material": "P6₃mc GaN(10-10) on P-3m1 La₂O₂Se(01-11)", "family": "junctions of semiconductors and insulators", "design": {"substrate": "La2O2Se", "film": "GaN", "fit": 1}, "method": "One abrupt interface between two stoichiometric slabs in vacuum, at 0 K, with the film strained to the substrate. Indices are on the axes of each space group's standard setting. Each crystal was relaxed beforehand in r²SCAN+rVV10 in VASP. The learned potential PET-MAD ranked its faces and endings, and with D3 chose the arrangement, and but for magnetic metals and some other magnets set the film's thinning and inner displacements and each slab's far face, which DFT holds as they are. r²SCAN+rVV10 in our DFT code (PAW, 480 eV, dipole correction) relaxed up to 6 Å on each side of the interface, and the same atoms of each slab alone, for up to three pairs of endings. The values are those of the pair with the highest work of separation less the cost of its two cuts, which is the potential's less what the bare slabs gain in DFT. Band edges are those of the unstrained bulk crystals in HSE06, plus any spin–orbit shift from r²SCAN in VASP, lined up by the atoms' potentials in each slab's middle, and followed to the interface along any field there.", "check_against_measurements": {"summary": "The valence offsets were compared with published measurements on 103 pairs, whatever face was measured, and the conduction offsets on 40, many of them derived from measured gaps. They were 0.91 and 0.93 eV off (root mean square). Half of the valence offsets were within 0.38 eV, but 19 missed by over 1 eV, and the worst by 3.9 eV. Sorted afterwards, those with a face that is said to be made neutral by a partly filled plane, or with a warning of a field, did no better than predicting no change, and those with a gap of over 6 eV were about 1.2 eV off. The work and the dipole are unchecked. About a fifth of the library was added after this comparison: most of its magnets, ordered alloys and semimetals, every crystal of over 24 atoms, and those with Pr, Nd or a noble gas.", "properties": {"valence offset": {"bar": "missed, with a mean error in a change of 0.92 eV, against a bar of 0.35 and 1.76 for predicting no change", "least_change_taken_as_resolved": "0.95 eV"}, "conduction offset": {"bar": "missed, with a mean error in a change of 0.70 eV, against a bar of 0.35 and 1.42 for predicting no change", "least_change_taken_as_resolved": "0.95 eV"}}}, "warnings": ["Nothing tests how far the two crystals would react in time, or whether this interface could be grown. Other faces, endings or oxygen contents can give very different values."], "caution": "Some of these results are doubtful; see the notes after them.", "substrate": {"formula": "La2O2Se", "space_group": "P-3m1", "lattice_lengths_A": [4.074, 4.074, 7.153], "face": "(01-11)", "cells_in_the_ending": 1, "outer_planes_before_relaxing": "O, La₂Se at 0.9 Å, O at 1.8 Å", "on_the_relaxed_bare_face": "each element's outermost atom lies at a depth of 0.0 Å for O, 0.5 Å for Se and 0.5 Å for La", "hse06_gap_eV": 3.26, "r2scan_rvv10_gap_without_spin_orbit_coupling_eV": 2.71, "spin_orbit_coupling_included": true, "bare_ionisation_energy_eV": 5.08, "bare_electron_affinity_eV": 1.82}, "film": {"formula": "GaN", "space_group": "P6_3mc", "lattice_lengths_A": [3.182, 3.182, 5.183], "face": "(10-10)", "cells_in_the_ending": 1, "outer_planes_before_relaxing": "GaN, GaN at 0.9 Å, GaN at 2.8 Å", "on_the_relaxed_bare_face": "each element's outermost atom lies at a depth of 0.0 Å for N and 0.2 Å for Ga", "note": "The lattice lengths are the unstrained crystal's, and the bare levels the strained film's.", "hse06_gap_eV": 3.2, "r2scan_rvv10_gap_without_spin_orbit_coupling_eV": 2.32, "spin_orbit_coupling_included": true, "bare_ionisation_energy_eV": 6.49, "bare_electron_affinity_eV": 3.29}, "fit": "4 cells of GaN(10-10) on 2 of La₂O₂Se(01-11), with [2-423] along [2-1-10], in 65.0 Å² and 172 atoms; the film is strained by +1.7% and −3.1% in the plane and +0.4% along its normal", "values": {"valence_offset_eV": -0.8, "conduction_offset_eV": -0.86, "work_of_separation_J_per_m2": 1.04, "shortest_distance_across_A": 1.86, "interface_dipole_eV": 0.62, "alignment": "staggered (type II), with the lower conduction edge in GaN and the higher valence edge in La₂O₂Se"}, "standard_errors": {}, "definitions": {"valence_offset_eV": "The film's valence edge less the substrate's.", "conduction_offset_eV": "The film's conduction edge less the substrate's.", "work_of_separation_J_per_m2": "The energy to part the interface into two relaxed slabs, with the film still strained.", "shortest_distance_across_A": "The shortest distance between an atom of the substrate and one of the film.", "interface_dipole_eV": "How far joining raises the film's levels against the substrate's, from where a common vacuum level puts them."}, "search": ["the learned potential PET-MAD, with D3's dispersion, relaxed 32 placings, and has a work of separation of 1.14 J/m² for this one", "La₂O₂Se ends, before relaxing and in one cell of its face, in O, La₂Se at 0.9 Å, O at 1.8 Å", "GaN ends, before relaxing and in one cell of its face, in GaN, GaN at 0.9 Å, GaN at 2.8 Å"], "other_endings": [], "bonding": "shortest distance across 1.86 Å (Ga–O, the film's atom first); contacts within 1.17 times their covalent radii and 0.7 Å of both atoms' shortest: Ga–O 1.5 per nm² at 1.86 Å, Ga–Se 1.5 per nm² at 2.52 Å, N–La 4.6 per nm² at 2.75–3.24 Å, Ga–La 4.6 per nm² at 3.42–3.63 Å", "structure": {"cell_A": [[-8.148, 0.0, 0.0], [2.037, -7.975, 0.0], [0.0, 0.0, 50.4]], "symbols": "O La Se La O O La Se La O O La Se La O O La Se La O O La Se La O O La Se La O O La Se La O O La Se La O O La Se La O O La Se La O O La Se La O O La Se La O Ga N Ga N Ga N Ga N Ga N Ga N Ga N Ga N Ga N Ga N Ga N Ga N Ga N Ga N Ga N Ga N Ga N Ga N Ga N Ga N Ga N Ga N Ga N Ga N Ga N Ga N Ga N Ga N Ga N Ga N Ga N Ga N Ga N Ga N Ga N Ga N Ga N Ga N Ga N Ga N Ga N Ga N Ga N Ga N Ga N Ga N Ga N Ga N Ga N Ga N Ga N Ga N Ga N Ga N Ga N Ga N", "substrate_atoms": 60, "positions_from_the_learned_potential_A": [[-6.11, -4.68, 6.95], [-0.01, -5.74, 7.47], [-0.0, -0.22, 7.43], [-6.11, -2.57, 7.86], [-0.0, -3.59, 8.62], [-0.0, -6.26, 9.81], [-6.11, -7.34, 10.57], [-6.11, -1.72, 10.76], [-0.0, -4.11, 10.93], [-6.11, -5.19, 11.65], [-6.11, -7.81, 12.98], [-6.11, -0.92, 13.76], [0.0, -3.29, 13.9], [-6.11, -5.66, 14.04], [0.0, -6.75, 14.82], [-6.11, -1.4, 16.14], [0.0, -2.49, 16.92], [-6.11, -4.85, 17.06], [-0.0, -7.22, 17.21], [0.0, -0.33, 17.98], [0.01, -2.97, 19.26], [-6.16, -4.0, 20.12], [-0.05, -6.42, 20.25], [0.01, -0.72, 20.32], [-6.17, -1.81, 21.03], [-6.3, -4.53, 22.5], [-0.02, -5.6, 23.49], [-2.16, -7.82, 23.68], [-6.11, -2.22, 23.46], [-0.01, -3.31, 24.24], [-2.04, -4.68, 6.95], [-4.08, -5.74, 7.47], [-4.08, -0.22, 7.43], [-2.04, -2.57, 7.86], [-4.07, -3.59, 8.62], [-4.08, -6.26, 9.81], [-2.04, -7.34, 10.57], [-2.04, -1.72, 10.76], [-4.07, -4.11, 10.93], [-2.04, -5.19, 11.65], [-2.04, -7.81, 12.98], [-2.04, -0.92, 13.76], [-4.07, -3.29, 13.9], [-2.04, -5.66, 14.04], [-4.07, -6.75, 14.82], [-2.04, -1.4, 16.14], [-4.07, -2.49, 16.92], [-2.04, -4.85, 17.06], [-4.07, -7.22, 17.21], [-4.07, -0.33, 17.98], [-4.07, -2.94, 19.27], [-2.0, -4.03, 20.05], [-4.03, -6.35, 20.2], [-4.08, -0.87, 20.39], [-1.96, -1.84, 21.05], [-1.83, -4.54, 22.42], [-4.1, -5.33, 22.96], [-6.05, -7.86, 23.18], [-2.03, -2.33, 23.32], [-4.06, -3.05, 22.64], [-5.02, -1.82, 43.19], [-3.93, -0.4, 43.45], [-2.83, -6.94, 42.63], [-1.67, -5.41, 42.55], [-6.38, -0.93, 40.66], [-3.18, -7.38, 40.7], [-4.1, -5.94, 39.8], [-2.93, -4.4, 39.79], [-5.12, -1.94, 37.94], [-3.94, -0.4, 37.94], [-2.82, -6.92, 37.02], [-1.65, -5.39, 37.03], [-6.39, -0.94, 35.18], [-3.18, -7.38, 35.17], [-4.1, -5.93, 34.26], [-2.93, -4.39, 34.26], [-5.12, -1.94, 32.41], [-3.94, -0.4, 32.41], [-2.82, -6.92, 31.49], [-1.65, -5.39, 31.5], [-6.4, -0.95, 29.64], [-3.2, -7.39, 29.66], [-4.07, -5.94, 28.74], [-2.93, -4.39, 28.69], [-5.11, -1.95, 26.86], [-3.97, -0.41, 26.97], [-2.68, -6.91, 25.99], [-1.6, -5.36, 25.92], [-5.53, -7.8, 43.19], [-4.44, -6.38, 43.45], [-5.38, -4.94, 42.63], [-4.21, -3.42, 42.55], [1.26, -6.91, 40.66], [-5.72, -5.38, 40.7], [-6.65, -3.94, 39.8], [-5.48, -2.41, 39.79], [-5.63, -7.92, 37.94], [-4.45, -6.39, 37.94], [-5.37, -4.93, 37.02], [-4.2, -3.39, 37.03], [1.25, -6.92, 35.18], [-5.73, -5.39, 35.17], [-6.64, -3.93, 34.26], [-5.47, -2.4, 34.26], [-5.63, -7.92, 32.41], [-4.45, -6.39, 32.41], [-5.37, -4.93, 31.49], [-4.2, -3.39, 31.5], [1.26, -6.94, 29.64], [-5.71, -5.4, 29.62], [-6.64, -3.91, 28.79], [-5.46, -2.41, 28.74], [-5.6, -7.94, 26.75], [-4.4, -6.42, 26.79], [-5.3, -4.84, 26.31], [-4.22, -3.41, 25.84], [-2.47, -3.81, 43.19], [-1.39, -2.39, 43.45], [-2.32, -0.96, 42.63], [0.88, -7.4, 42.55], [-3.83, -2.92, 40.66], [-2.67, -1.4, 40.7], [-1.56, -7.93, 39.8], [-0.38, -6.39, 39.79], [-2.57, -3.93, 37.94], [-1.4, -2.4, 37.94], [-2.31, -0.94, 37.02], [0.89, -7.38, 37.03], [-3.84, -2.94, 35.18], [-2.67, -1.4, 35.17], [-1.55, -7.92, 34.26], [-0.38, -6.38, 34.26], [-2.57, -3.93, 32.41], [-1.4, -2.4, 32.41], [-2.31, -0.94, 31.49], [0.89, -7.38, 31.5], [-3.84, -2.95, 29.64], [-2.66, -1.41, 29.64], [-1.56, -7.91, 28.82], [-0.39, -6.38, 28.79], [-2.57, -3.96, 26.79], [-1.44, -2.39, 26.85], [-2.24, -0.76, 26.33], [0.88, -7.3, 26.03], [0.07, -5.81, 43.19], [-6.99, -4.39, 43.45], [0.23, -2.95, 42.63], [-6.76, -1.42, 42.55], [-1.29, -4.92, 40.66], [-0.12, -3.39, 40.7], [-1.05, -1.95, 39.8], [-8.02, -0.41, 39.79], [-0.02, -5.93, 37.94], [-7.0, -4.39, 37.94], [0.23, -2.94, 37.02], [-6.75, -1.4, 37.03], [-1.3, -4.93, 35.18], [-0.13, -3.39, 35.17], [-1.04, -1.94, 34.26], [-8.02, -0.4, 34.26], [-0.02, -5.93, 32.41], [-7.0, -4.39, 32.41], [0.23, -2.94, 31.49], [-6.75, -1.4, 31.5], [-1.32, -4.92, 29.65], [-0.14, -3.39, 29.64], [-1.02, -1.93, 28.75], [-8.01, -0.39, 28.69], [-0.06, -5.9, 26.94], [-7.02, -4.39, 26.92], [0.25, -2.89, 26.04], [-6.7, -1.43, 25.97]], "relaxed_positions_A": [[-6.11, -4.68, 6.95], [-0.01, -5.74, 7.47], [-0.0, -0.22, 7.43], [-6.11, -2.57, 7.86], [-0.0, -3.59, 8.62], [-0.0, -6.26, 9.81], [-6.11, -7.34, 10.57], [-6.11, -1.72, 10.76], [-0.0, -4.11, 10.93], [-6.11, -5.19, 11.65], [-6.11, -7.81, 12.98], [-6.11, -0.92, 13.76], [0.0, -3.29, 13.9], [-6.11, -5.66, 14.04], [0.0, -6.75, 14.82], [-6.11, -1.4, 16.14], [0.0, -2.49, 16.92], [-6.11, -4.85, 17.06], [0.0, -7.22, 17.21], [0.0, -0.33, 17.98], [0.01, -2.99, 19.27], [-6.15, -4.03, 20.11], [-0.04, -6.43, 20.28], [0.0, -0.75, 20.33], [-6.17, -1.84, 21.06], [-6.29, -4.57, 22.54], [-0.02, -5.63, 23.47], [-2.14, -7.88, 23.76], [-6.11, -2.25, 23.47], [-0.01, -3.35, 24.29], [-2.04, -4.68, 6.95], [-4.08, -5.74, 7.47], [-4.08, -0.22, 7.43], [-2.04, -2.57, 7.86], [-4.07, -3.59, 8.62], [-4.08, -6.26, 9.81], [-2.04, -7.34, 10.57], [-2.04, -1.72, 10.76], [-4.07, -4.11, 10.93], [-2.04, -5.19, 11.65], [-2.04, -7.81, 12.98], [-2.04, -0.92, 13.76], [-4.07, -3.29, 13.9], [-2.04, -5.66, 14.04], [-4.07, -6.75, 14.82], [-2.04, -1.4, 16.14], [-4.07, -2.49, 16.92], [-2.04, -4.85, 17.06], [-4.07, -7.22, 17.21], [-4.07, -0.33, 17.98], [-4.07, -2.96, 19.29], [-2.0, -4.06, 20.06], [-4.04, -6.38, 20.21], [-4.08, -0.89, 20.39], [-1.96, -1.86, 21.09], [-1.85, -4.58, 22.46], [-4.1, -5.39, 22.98], [-6.04, -7.9, 23.22], [-2.03, -2.37, 23.34], [-4.07, -3.1, 22.68], [-5.02, -1.82, 43.24], [-3.93, -0.39, 43.5], [-2.83, -6.94, 42.68], [-1.66, -5.41, 42.61], [-6.38, -0.93, 40.71], [-3.17, -7.38, 40.75], [-4.1, -5.93, 39.85], [-2.93, -4.4, 39.84], [-5.11, -1.94, 37.99], [-3.94, -0.4, 37.99], [-2.82, -6.92, 37.08], [-1.65, -5.38, 37.08], [-6.39, -0.94, 35.23], [-3.18, -7.38, 35.22], [-4.09, -5.92, 34.31], [-2.92, -4.39, 34.31], [-5.11, -1.94, 32.46], [-3.94, -0.4, 32.46], [-2.82, -6.92, 31.54], [-1.65, -5.38, 31.55], [-6.4, -0.95, 29.68], [-3.2, -7.39, 29.71], [-4.07, -5.94, 28.78], [-2.93, -4.39, 28.75], [-5.12, -1.95, 26.91], [-3.97, -0.41, 27.03], [-2.68, -6.92, 26.03], [-1.61, -5.37, 25.98], [-5.53, -7.8, 43.24], [-4.44, -6.38, 43.5], [-5.37, -4.94, 42.68], [-4.21, -3.41, 42.61], [1.26, -6.91, 40.71], [-5.72, -5.38, 40.75], [-6.65, -3.94, 39.85], [-5.47, -2.4, 39.84], [-5.62, -7.92, 37.99], [-4.45, -6.38, 37.99], [-5.37, -4.93, 37.08], [-4.2, -3.39, 37.08], [1.25, -6.92, 35.23], [-5.72, -5.39, 35.22], [-6.64, -3.93, 34.31], [-5.47, -2.39, 34.31], [-5.62, -7.92, 32.46], [-4.45, -6.38, 32.46], [-5.37, -4.93, 31.54], [-4.2, -3.39, 31.55], [1.26, -6.94, 29.68], [-5.71, -5.4, 29.68], [-6.64, -3.91, 28.84], [-5.46, -2.41, 28.8], [-5.6, -7.95, 26.79], [-4.4, -6.42, 26.85], [-5.31, -4.84, 26.35], [-4.22, -3.41, 25.92], [-2.47, -3.81, 43.24], [-1.38, -2.39, 43.5], [-2.32, -0.95, 42.68], [0.88, -7.4, 42.61], [-3.83, -2.92, 40.71], [-2.66, -1.39, 40.75], [-1.55, -7.93, 39.85], [-0.38, -6.39, 39.84], [-2.57, -3.93, 37.99], [-1.39, -2.4, 37.99], [-2.31, -0.94, 37.08], [0.9, -7.38, 37.08], [-3.84, -2.93, 35.23], [-2.67, -1.4, 35.22], [-1.55, -7.92, 34.31], [-0.38, -6.38, 34.31], [-2.57, -3.93, 32.46], [-1.39, -2.4, 32.46], [-2.31, -0.94, 31.54], [0.9, -7.38, 31.55], [-3.83, -2.95, 29.69], [-2.66, -1.41, 29.7], [-1.56, -7.91, 28.86], [-0.39, -6.38, 28.84], [-2.58, -3.96, 26.83], [-1.44, -2.39, 26.89], [-2.26, -0.75, 26.35], [0.88, -7.3, 26.1], [0.08, -5.8, 43.24], [-6.99, -4.38, 43.5], [0.23, -2.95, 42.68], [-6.76, -1.42, 42.61], [-1.28, -4.92, 40.71], [-0.12, -3.39, 40.75], [-1.04, -1.95, 39.85], [-8.02, -0.41, 39.84], [-0.02, -5.92, 37.99], [-7.0, -4.39, 37.99], [0.23, -2.93, 37.08], [-6.74, -1.4, 37.08], [-1.29, -4.93, 35.23], [-0.12, -3.39, 35.22], [-1.04, -1.94, 34.31], [-8.02, -0.4, 34.31], [-0.02, -5.92, 32.46], [-7.0, -4.39, 32.46], [0.23, -2.93, 31.54], [-6.74, -1.4, 31.55], [-1.31, -4.92, 29.7], [-0.14, -3.39, 29.69], [-1.03, -1.92, 28.79], [-8.01, -0.4, 28.75], [-0.06, -5.9, 26.98], [-7.02, -4.39, 26.98], [0.25, -2.89, 26.08], [-6.7, -1.44, 26.03]], "largest_force_eV_per_A": 0.054}, "notes_on_the_results": {"warnings": ["The joined cell has rearranged, moving an atom of O in La₂O₂Se by 1.7 Å, and another search could end elsewhere."]}, "run_times": ["structure search with the learned potential PET-MAD and D3 (172 atoms): 401 s on 16 vCPUs (AMD EPYC).", "r²SCAN+rVV10 potentials and edges of a bulk crystal in our DFT code, 2 runs (4 to 5 atoms): 5 to 6 s each on 16 vCPUs (AMD EPYC, Intel Xeon).", "HSE06 band edges of a bulk crystal in our DFT code, 2 runs (4 to 5 atoms): 7 to 9 s each on 16 vCPUs (AMD EPYC, Intel Xeon).", "r²SCAN+rVV10 relaxation of a slab in our DFT code, 3 runs (60 to 172 atoms): 58 to 391 s each on 16 vCPUs (Intel Xeon).", "r²SCAN+rVV10 single point of a slab in our DFT code, 3 runs (60 to 172 atoms): 98 to 457 s each on 16 vCPUs (Intel Xeon)."]}